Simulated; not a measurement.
{"series": "Adsorption of the compounds MCl4 on fluorinated monoclinic ZrO₂(001), with 7.5 bridging F per nm²", "what_changes": "the central atom M", "about": "These values are gathered from the members' own records, and the series may have further members that aren't given here. A pair of members is compared in the methods that have both. The methods disagree on it if two put it in opposite orders, each by more than any stated margin, and it's otherwise too close to tell if one is within that margin. Signs are counted likewise. A percentage is null where the mean size is within the margin. Agreement between methods doesn't show that they're right.", "quantities": [{"quantity": "adsorption energy, in eV", "methods_and_checks": ["Plane-wave PAW DFT, with one adsorbate in a periodic slab's cell. A learned potential proposed the poses, r²SCAN+rVV10 relaxed the best, and the other functionals took its lowest structure, which they relaxed again on metals and left as it was elsewhere, so another form may be lower in them. Each value is for the lowest structure found in which the adsorbate stays whole, counted from the clean slab and the free adsorbate, and is negative for binding. A member that reacted in every start, or in effect in its lowest structure, is missing. Reactions weren't searched for and no barrier was calculated, so a member with no remark on a lower product may be only metastable too. Members can also differ in their cell, as each one's coverage shows, and unlike surfaces in their slab's thickness and in how fully they're ended."], "members": [{"member": "SiCl4", "note": "0.9 per nm²; Cl bonded to the surface's Zr at 3.04 Å; the search also met a lower product of a reaction, at -1.58 eV in r²SCAN+rVV10; its class is unchecked against measurements", "r²SCAN+rVV10": -0.55, "rev-vdW-DF2": -0.42, "RPBE-D3": -0.4, "HSE06-D3": -0.69, "ωB97M-V": -0.59}, {"member": "TiCl4", "note": "0.9 per nm²; Ti bonded to the surface's O at 1.90 Å; its class is unchecked against measurements", "r²SCAN+rVV10": -1.95, "rev-vdW-DF2": -1.56, "RPBE-D3": -1.29, "HSE06-D3": -2.16, "ωB97M-V": -2.07}, {"member": "HfCl4", "note": "0.9 per nm²; Hf bonded to the surface's O at 2.07 Å; its class is unchecked against measurements", "r²SCAN+rVV10": -2.41, "rev-vdW-DF2": -1.97, "RPBE-D3": -1.6, "HSE06-D3": -2.6, "ωB97M-V": -2.58}], "agreement": {"margin": 0.05, "all methods": {"on_each_member's_sign": {"agree": 3, "disagree": 0}, "on_each_pair's_order": {"agree": 3, "disagree": 0}}, "rev-vdW-DF2 against r²SCAN+rVV10": {"on_each_member's_sign": {"agree": 3, "disagree": 0}, "on_each_pair's_order": {"agree": 3, "disagree": 0}, "mean_difference": 0.32, "mean_absolute_difference_as_percent_of_the_mean_size": 19.6, "mean_absolute_difference_in_changes_between_members_as_percent_of_their_mean_size": 16.7}, "RPBE-D3 against r²SCAN+rVV10": {"on_each_member's_sign": {"agree": 3, "disagree": 0}, "on_each_pair's_order": {"agree": 3, "disagree": 0}, "mean_difference": 0.54, "mean_absolute_difference_as_percent_of_the_mean_size": 33.0, "mean_absolute_difference_in_changes_between_members_as_percent_of_their_mean_size": 35.5}, "HSE06-D3 against r²SCAN+rVV10": {"on_each_member's_sign": {"agree": 3, "disagree": 0}, "on_each_pair's_order": {"agree": 3, "disagree": 0}, "mean_difference": -0.18, "mean_absolute_difference_as_percent_of_the_mean_size": 11.0, "mean_absolute_difference_in_changes_between_members_as_percent_of_their_mean_size": 3.8}, "ωB97M-V against r²SCAN+rVV10": {"on_each_member's_sign": {"agree": 3, "disagree": 0}, "on_each_pair's_order": {"agree": 3, "disagree": 0}, "mean_difference": -0.11, "mean_absolute_difference_as_percent_of_the_mean_size": 6.7, "mean_absolute_difference_in_changes_between_members_as_percent_of_their_mean_size": 7.0}}}]}